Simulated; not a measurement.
{"material": "I4/mmm Y₂BiO₂(101) on P6₃mc InN(10-10)", "family": "metals on semiconductors and insulators", "design": {"substrate": "InN", "film": "Y2BiO2", "fit": 1}, "method": "One abrupt interface between two stoichiometric slabs in vacuum, at 0 K, with the film strained to the substrate. Indices are on the axes of each space group's standard setting. Each crystal was relaxed beforehand in r²SCAN+rVV10 in VASP. The learned potential PET-MAD ranked its faces and endings, and with D3 chose the arrangement, and but for magnetic metals and some other magnets set the film's thinning and inner displacements and each slab's far face, which DFT holds as they are. r²SCAN+rVV10 in our DFT code (PAW, 480 eV, dipole correction) relaxed up to 6 Å on each side of the interface, and the same atoms of each slab alone, for up to three pairs of endings. The values are those of the pair with the highest work of separation less the cost of its two cuts, which is the potential's less what the bare slabs gain in DFT. Band edges are those of the unstrained bulk crystals in HSE06, plus any spin–orbit shift from r²SCAN in VASP, lined up by the atoms' potentials in each slab's middle, and followed to the interface along any field there.", "check_against_measurements": {"summary": "The barriers were compared with published measurements on 249 pairs, whatever face was measured and with a pair's two barriers related by its measured gap, and were 0.45 eV off for electrons and 0.53 for holes (root mean square), with the largest misses on wide gaps. Their differences between two substrates under one metal beat predicting none, though for electrons only narrowly without the gaps of over 5 eV, but those between two metals on one substrate didn't: they were 0.44 eV off against 0.38, though 70% of those measured at 0.2 eV or more had the right sign. The works were compared with those of 62 pairs, mostly from liquid drops on ceramics or glass and then raised by 28% (the median by which the solid metals' calculated surface energies exceed their liquids' measured surface tensions), and were 0.76 J/m² too high on average, most of all on nitrides, SiC and diamond, and their differences were worse than predicting none (1.04 against 0.54 J/m²). The dipole is unchecked. Where two metals' barriers were calculated to differ by 0.65 eV or more, the measured difference was typically a third of that, so a ranking of metals is the calculation's, and may not hold in real contacts. The 25 electron barriers that were calculated at 0.6 eV or less, with 1.5 eV or more for holes, were 0.5 eV too low on average. About a fifth of the library was added after this comparison: most of its magnets, ordered alloys and semimetals, every crystal of over 24 atoms, and those with Pr, Nd or a noble gas. Eleven electron barriers with those metals, seven of them Cr's, were then 0.77 eV off, or 0.43 without Cr on BN, which was 2.2 eV too low. Three more were stopped unfinished.", "properties": {"electron barrier": {"bar": "missed, with an error in a change of substrate of 0.63 eV, against a bar of 0.40 and 1.31 for predicting no change", "least_change_taken_as_resolved": "0.65 eV"}, "hole barrier": {"bar": "missed, with an error in a change of substrate of 0.80 eV, against a bar of 0.40 and 1.71 for predicting no change", "least_change_taken_as_resolved": "0.8 eV"}}, "failed": {"a barrier's change between two metals on one substrate": "an error of 0.44 eV, against a bar of 0.40 and 0.38 for predicting no change", "work of separation": "an error in a change of 1.04 J/m², against a bar of 0.45 and 0.54 for predicting no change"}}, "known_limit": "Against measurements of liquid metals on crystals with a gap, this method's works of separation did worse than predicting no change. They are those of ideal, clean faces, and can be many times the measured ones, above all on diamond, SiC and nitrides.", "warnings": ["Nothing tests how far the two crystals would react in time, or whether this interface could be grown. Other faces, endings or oxygen contents can give very different values."], "caution": "Some of these results are doubtful; see the notes after them.", "substrate": {"formula": "InN", "space_group": "P6_3mc", "lattice_lengths_A": [3.54, 3.54, 5.723], "face": "(10-10)", "cells_in_the_ending": 1, "outer_planes_before_relaxing": "InN, InN at 1.0 Å", "on_the_relaxed_bare_face": "each element's outermost atom lies at a depth of 0.0 Å for N and 0.3 Å for In", "hse06_gap_eV": 0.68, "r2scan_rvv10_gap_without_spin_orbit_coupling_eV": 0.04, "spin_orbit_coupling_included": true, "bare_ionisation_energy_eV": 5.89, "bare_electron_affinity_eV": 5.2}, "film": {"formula": "Y2BiO2", "space_group": "I4/mmm", "lattice_lengths_A": [3.855, 3.855, 13.401], "face": "(101)", "cells_in_the_ending": 1, "outer_planes_before_relaxing": "Y, O at 0.3 Å, Bi at 1.2 Å, O at 2.2 Å", "on_the_relaxed_bare_face": "each element's outermost atom lies at a depth of 0.0 Å for O, 0.1 Å for Y and 1.5 Å for Bi", "note": "The lattice lengths are the unstrained crystal's, and the bare levels the strained film's.", "bare_work_function_eV": 2.37}, "fit": "3 cells of Y₂BiO₂(101) on 4 of InN(10-10), with [1-3-1] along [2-42-3], in 81.0 Å² and 188 atoms; the film is strained by +1.6% and −1.0% in the plane and +0.1% along its normal", "values": {"electron_barrier_eV": -0.7, "hole_barrier_eV": 1.39, "work_of_separation_J_per_m2": 1.49, "shortest_distance_across_A": 2.2, "interface_dipole_eV": -2.14}, "standard_errors": {"work_of_separation_J_per_m2": 0.08, "electron_barrier_eV": 0.7, "hole_barrier_eV": 0.7, "interface_dipole_eV": 0.87, "shortest_distance_across_A": 0.03}, "definitions": {"electron_barrier_eV": "The substrate's conduction edge less the Fermi level.", "hole_barrier_eV": "The Fermi level less the substrate's valence edge.", "work_of_separation_J_per_m2": "The energy to part the interface into two relaxed slabs, with the film still strained.", "shortest_distance_across_A": "The shortest distance between an atom of the substrate and one of the film.", "interface_dipole_eV": "How far joining raises the film's levels against the substrate's, from where a common vacuum level puts them.", "standard_errors": "Rough allowances for tied endings, a field in a slab, charge in r²SCAN's bands or a semimetal's gap on the k-mesh. They aren't statistical, and leave out the method's own error."}, "search": ["the learned potential PET-MAD, with D3's dispersion, relaxed 48 placings of 3 pairs of endings, and has a work of separation of 1.48 J/m² for this one", "InN ends, before relaxing and in one cell of its face, in InN, InN at 1.0 Å", "Y₂BiO₂ ends, before relaxing and in one cell of its face, in Y, O at 0.3 Å, Bi at 1.2 Å, O at 2.2 Å"], "other_endings": ["in the same DFT with Y₂BiO₂ ending in Bi, O at 0.9 Å, Y at 1.2 Å, Y at 2.5 Å, which ranks 0.03 J/m² behind: electron barrier −0.59 eV, hole barrier 1.27 eV, dipole −1.10 eV and work of separation 1.33 J/m², with a bare work function of 3.52 eV for Y₂BiO₂ and O–In nearest across (its joined cell's furthest atom, of Bi, moved 1.32 Å; less sure, for charge in r²SCAN's own bands, a negative barrier and a rearranged joined cell)", "in the same DFT with Y₂BiO₂ ending in O, Y at 0.3 Å, Y at 1.5 Å, O at 1.9 Å, which ranks 0.06 J/m² behind: electron barrier −0.50 eV, hole barrier 1.19 eV, dipole −2.64 eV and work of separation 1.32 J/m², with a bare work function of 2.06 eV for Y₂BiO₂ and O–In nearest across (its joined cell's furthest atom, of Bi, moved 0.66 Å; less sure, for charge in r²SCAN's own bands and a negative barrier)", "another pair of endings ties with the first, in this ranking or in the potential's alone, so its values could have come first"], "bonding": "shortest distance across 2.20 Å (O–In, the film's atom first); contacts within 1.17 times their covalent radii and 0.7 Å of both atoms' shortest: O–In 2.5 per nm² at 2.20–2.22 Å, Y–N 6.2 per nm² at 2.38–2.80 Å, Y–In 2.5 per nm² at 3.02–3.08 Å, Bi–In 2.5 per nm² at 3.06–3.09 Å", "structure": {"cell_A": [[7.081, 5.723, 0.0], [-7.081, 5.723, 0.0], [0.0, 0.0, 51.2]], "symbols": "In N In N In N In N In N In N In N In N In N In N In N In N In N In N In N In N In N In N In N In N In N In N In N In N In N In N In N In N In N In N In N In N In N In N In N In N In N In N In N In N In N In N In N In N In N In N In N In N In N In N In N In N In N In N In N In N In N In N In N In N In N In N In N In N Y O Bi O Y Y O Bi O Y Y O Bi O Y Y O Bi O Y Y O Bi O Y Y O Bi O Y Y O Bi O Y Y O Bi O Y Y O Bi O Y Y O Bi O Y Y O Bi O Y Y O Bi O Y", "substrate_atoms": 128, "positions_from_the_learned_potential_A": [[-1.77, 5.55, 7.05], [-1.77, 9.26, 6.76], [3.54, 2.88, 7.69], [-3.54, 6.45, 7.78], [-0.0, 5.71, 9.88], [-0.0, 9.28, 9.81], [-1.77, 8.61, 10.83], [-1.77, 6.44, 10.84], [-1.77, 5.73, 12.88], [-1.77, 9.29, 12.88], [3.54, 2.87, 13.9], [-3.54, 6.43, 13.9], [-0.0, 5.73, 15.95], [-0.0, 9.29, 15.95], [-1.77, 8.6, 16.97], [-1.77, 6.43, 16.97], [-1.77, 5.73, 19.01], [-1.77, 9.29, 19.01], [3.54, 2.87, 20.04], [-3.54, 6.43, 20.04], [-0.0, 5.73, 22.08], [-0.0, 9.29, 22.08], [-1.77, 8.6, 23.1], [-1.77, 6.43, 23.1], [-1.81, 5.72, 25.12], [-1.78, 9.29, 25.15], [3.55, 2.88, 26.18], [-3.5, 6.43, 26.25], [0.05, 5.76, 28.16], [-0.18, 9.27, 28.13], [-1.92, 8.7, 29.35], [-1.56, 6.48, 29.46], [-5.31, 5.55, 7.05], [1.77, 3.54, 6.76], [-0.0, 2.88, 7.69], [-0.0, 0.72, 7.78], [-3.54, 5.71, 9.88], [3.54, 3.56, 9.81], [1.77, 2.89, 10.83], [-5.31, 6.44, 10.84], [-5.31, 5.73, 12.88], [1.77, 3.57, 12.88], [0.0, 2.87, 13.9], [0.0, 0.7, 13.9], [-3.54, 5.73, 15.95], [3.54, 3.57, 15.95], [1.77, 2.87, 16.97], [-5.31, 6.43, 16.97], [-5.31, 5.73, 19.01], [1.77, 3.57, 19.01], [0.0, 2.87, 20.04], [0.0, 0.7, 20.04], [-3.54, 5.73, 22.08], [3.54, 3.57, 22.08], [1.77, 2.87, 23.1], [-5.31, 6.43, 23.1], [-5.25, 5.74, 25.14], [1.77, 3.56, 25.19], [-0.02, 2.95, 26.21], [-0.01, 0.81, 25.95], [-3.3, 5.74, 28.32], [3.4, 3.54, 28.28], [1.79, 2.38, 29.04], [-5.39, 5.97, 29.01], [1.77, 5.55, 7.05], [1.77, 9.26, 6.76], [-0.0, 8.6, 7.69], [-0.0, 6.45, 7.78], [3.54, 5.71, 9.88], [-3.54, 3.56, 9.81], [1.77, 8.61, 10.83], [1.77, 6.44, 10.84], [1.77, 5.73, 12.88], [1.77, 9.29, 12.88], [0.0, 8.6, 13.9], [0.0, 6.43, 13.9], [3.54, 5.73, 15.95], [-3.54, 3.57, 15.95], [1.77, 8.6, 16.97], [1.77, 6.43, 16.97], [1.77, 5.73, 19.01], [1.77, 9.29, 19.01], [0.0, 8.6, 20.04], [0.0, 6.43, 20.04], [3.54, 5.73, 22.08], [-3.54, 3.57, 22.08], [1.77, 8.6, 23.1], [1.77, 6.43, 23.1], [1.81, 5.72, 25.13], [1.76, 9.28, 25.18], [-0.03, 8.5, 26.11], [-0.01, 6.34, 26.12], [3.42, 5.75, 28.38], [-3.35, 3.6, 28.15], [1.8, 8.98, 28.9], [1.7, 6.84, 29.06], [5.31, 5.55, 7.05], [-1.77, 3.54, 6.76], [-3.54, 2.88, 7.69], [3.54, 6.45, 7.78], [-0.0, 11.44, 9.88], [-0.0, 3.56, 9.81], [-1.77, 2.89, 10.83], [5.31, 6.44, 10.84], [5.31, 5.73, 12.88], [-1.77, 3.57, 12.88], [-3.54, 2.87, 13.9], [3.54, 6.43, 13.9], [-0.0, 0.01, 15.95], [-0.0, 3.57, 15.95], [-1.77, 2.87, 16.97], [5.31, 6.43, 16.97], [5.31, 5.73, 19.01], [-1.77, 3.57, 19.01], [-3.54, 2.87, 20.04], [3.54, 6.43, 20.04], [-0.0, 0.01, 22.08], [-0.0, 3.57, 22.08], [-1.77, 2.87, 23.1], [5.31, 6.43, 23.1], [5.26, 5.73, 25.1], [-1.77, 3.56, 25.16], [3.56, 8.53, 26.13], [3.55, 6.37, 26.25], [6.94, 5.65, 27.81], [-0.01, 3.52, 28.53], [-1.92, 2.56, 29.3], [5.42, 6.16, 29.24], [-0.66, 5.62, 44.38], [-1.65, 7.52, 44.44], [1.85, 7.52, 43.13], [-1.49, 5.62, 42.46], [4.51, 5.61, 42.29], [0.03, 5.62, 40.81], [-1.13, 7.52, 40.58], [2.7, 7.52, 39.64], [-0.55, 5.61, 38.71], [-1.64, 7.53, 38.4], [1.06, 5.59, 37.16], [-0.03, 7.51, 36.85], [3.69, 7.57, 36.14], [0.54, 5.61, 35.02], [-0.54, 7.51, 34.7], [2.09, 5.57, 33.42], [0.98, 7.48, 33.1], [-2.49, 2.29, 32.41], [1.36, 5.45, 31.41], [0.36, 7.26, 30.93], [-0.66, 1.8, 44.38], [-1.65, 3.71, 44.44], [1.85, 3.71, 43.13], [-1.49, 1.8, 42.46], [-2.57, 7.52, 42.29], [0.03, 1.8, 40.81], [-1.13, 3.71, 40.58], [2.7, 3.7, 39.64], [-0.55, 1.8, 38.71], [-1.64, 3.72, 38.4], [1.06, 1.78, 37.16], [-0.03, 3.7, 36.85], [3.7, 3.62, 36.13], [0.46, 1.74, 35.0], [-0.61, 3.7, 34.78], [1.89, 1.77, 33.29], [0.93, 3.69, 33.26], [-2.41, 9.12, 32.4], [1.14, 2.0, 31.15], [0.08, 3.85, 31.26], [-0.66, 9.43, 44.38], [5.43, 5.62, 44.44], [-5.23, 5.62, 43.13], [-1.49, 9.43, 42.46], [-2.57, 3.71, 42.29], [0.03, 9.43, 40.81], [5.96, 5.61, 40.58], [-4.38, 5.61, 39.64], [-0.55, 9.43, 38.71], [5.44, 5.63, 38.4], [1.06, 9.41, 37.16], [-0.03, 11.33, 36.85], [-3.33, 5.63, 35.87], [0.51, 9.46, 34.97], [6.41, 5.59, 34.72], [1.84, 9.46, 33.16], [-6.34, 5.64, 32.97], [-2.51, 5.69, 32.59], [1.19, 9.37, 31.0], [-6.9, 5.68, 30.82]], "relaxed_positions_A": [[-1.77, 5.55, 7.05], [-1.77, 9.26, 6.76], [3.54, 2.88, 7.69], [-3.54, 6.45, 7.78], [-0.0, 5.71, 9.88], [-0.0, 9.28, 9.81], [-1.77, 8.61, 10.83], [-1.77, 6.44, 10.84], [-1.77, 5.73, 12.88], [-1.77, 9.29, 12.88], [3.54, 2.87, 13.9], [-3.54, 6.43, 13.9], [0.0, 5.73, 15.95], [0.0, 9.29, 15.95], [-1.77, 8.6, 16.97], [-1.77, 6.43, 16.97], [-1.77, 5.73, 19.01], [-1.77, 9.29, 19.01], [3.54, 2.87, 20.04], [-3.54, 6.43, 20.04], [0.0, 5.73, 22.08], [0.0, 9.29, 22.08], [-1.77, 8.6, 23.1], [-1.77, 6.43, 23.1], [-1.8, 5.72, 25.13], [-1.78, 9.29, 25.14], [3.54, 2.89, 26.18], [-3.5, 6.44, 26.24], [0.06, 5.76, 28.18], [-0.18, 9.26, 28.14], [-1.92, 8.69, 29.35], [-1.56, 6.49, 29.42], [-5.31, 5.55, 7.05], [1.77, 3.54, 6.76], [0.0, 2.88, 7.69], [-0.0, 0.72, 7.78], [-3.54, 5.71, 9.88], [3.54, 3.56, 9.81], [1.77, 2.89, 10.83], [-5.31, 6.44, 10.84], [-5.31, 5.73, 12.88], [1.77, 3.57, 12.88], [0.0, 2.87, 13.9], [0.0, 0.7, 13.9], [-3.54, 5.73, 15.95], [3.54, 3.57, 15.95], [1.77, 2.87, 16.97], [-5.31, 6.43, 16.97], [-5.31, 5.73, 19.01], [1.77, 3.57, 19.01], [0.0, 2.87, 20.04], [0.0, 0.7, 20.04], [-3.54, 5.73, 22.08], [3.54, 3.57, 22.08], [1.77, 2.87, 23.1], [-5.31, 6.43, 23.1], [-5.25, 5.74, 25.15], [1.76, 3.56, 25.17], [-0.02, 2.95, 26.23], [-0.0, 0.81, 25.95], [-3.3, 5.74, 28.33], [3.4, 3.54, 28.27], [1.79, 2.39, 29.05], [-5.39, 5.98, 28.99], [1.77, 5.55, 7.05], [1.77, 9.26, 6.76], [0.0, 8.6, 7.69], [-0.0, 6.45, 7.78], [3.54, 5.71, 9.88], [-3.54, 3.56, 9.81], [1.77, 8.61, 10.83], [1.77, 6.44, 10.84], [1.77, 5.73, 12.88], [1.77, 9.29, 12.88], [0.0, 8.6, 13.9], [0.0, 6.43, 13.9], [3.54, 5.73, 15.95], [-3.54, 3.57, 15.95], [1.77, 8.6, 16.97], [1.77, 6.43, 16.97], [1.77, 5.73, 19.01], [1.77, 9.29, 19.01], [0.0, 8.6, 20.04], [0.0, 6.43, 20.04], [3.54, 5.73, 22.08], [-3.54, 3.57, 22.08], [1.77, 8.6, 23.1], [1.77, 6.43, 23.1], [1.81, 5.72, 25.15], [1.76, 9.28, 25.18], [-0.04, 8.5, 26.13], [-0.01, 6.34, 26.12], [3.44, 5.75, 28.41], [-3.36, 3.6, 28.14], [1.81, 8.97, 28.91], [1.71, 6.83, 29.05], [5.31, 5.55, 7.05], [-1.77, 3.54, 6.76], [-3.54, 2.88, 7.69], [3.54, 6.45, 7.78], [-0.0, 11.44, 9.88], [-0.0, 3.56, 9.81], [-1.77, 2.89, 10.83], [5.31, 6.44, 10.84], [5.31, 5.73, 12.88], [-1.77, 3.57, 12.88], [-3.54, 2.87, 13.9], [3.54, 6.43, 13.9], [0.0, 0.01, 15.95], [0.0, 3.57, 15.95], [-1.77, 2.87, 16.97], [5.31, 6.43, 16.97], [5.31, 5.73, 19.01], [-1.77, 3.57, 19.01], [-3.54, 2.87, 20.04], [3.54, 6.43, 20.04], [0.0, 0.01, 22.08], [0.0, 3.57, 22.08], [-1.77, 2.87, 23.1], [5.31, 6.43, 23.1], [5.26, 5.73, 25.11], [-1.77, 3.56, 25.15], [3.56, 8.53, 26.14], [3.55, 6.37, 26.25], [6.95, 5.65, 27.82], [-0.01, 3.52, 28.5], [-1.92, 2.58, 29.3], [5.44, 6.18, 29.24], [-0.67, 5.63, 44.38], [-1.67, 7.53, 44.44], [1.84, 7.53, 43.13], [-1.51, 5.63, 42.46], [4.49, 5.63, 42.29], [0.01, 5.63, 40.81], [-1.14, 7.53, 40.58], [2.69, 7.53, 39.64], [-0.57, 5.62, 38.71], [-1.66, 7.54, 38.4], [1.04, 5.6, 37.16], [-0.05, 7.52, 36.85], [3.7, 7.57, 36.1], [0.52, 5.62, 35.03], [-0.57, 7.52, 34.71], [2.09, 5.59, 33.43], [0.96, 7.49, 33.11], [-2.48, 2.23, 32.31], [1.36, 5.46, 31.41], [0.35, 7.26, 30.96], [-0.67, 1.81, 44.38], [-1.67, 3.72, 44.44], [1.84, 3.72, 43.13], [-1.51, 1.81, 42.46], [-2.59, 7.53, 42.29], [0.01, 1.81, 40.81], [-1.14, 3.72, 40.58], [2.69, 3.71, 39.64], [-0.57, 1.81, 38.71], [-1.66, 3.73, 38.4], [1.04, 1.79, 37.16], [-0.05, 3.71, 36.85], [3.69, 3.68, 36.14], [0.45, 1.76, 35.0], [-0.63, 3.71, 34.78], [1.92, 1.79, 33.3], [0.93, 3.71, 33.27], [-2.38, 9.19, 32.33], [1.17, 2.02, 31.15], [0.07, 3.85, 31.28], [-0.67, 9.44, 44.38], [5.41, 5.63, 44.44], [-5.24, 5.63, 43.13], [-1.51, 9.44, 42.46], [-2.59, 3.72, 42.29], [0.01, 9.44, 40.81], [5.94, 5.63, 40.58], [-4.39, 5.62, 39.64], [-0.57, 9.44, 38.71], [5.42, 5.64, 38.4], [1.04, 9.42, 37.16], [-0.05, 11.34, 36.85], [-3.34, 5.63, 35.88], [0.48, 9.46, 34.96], [6.42, 5.6, 34.72], [1.85, 9.46, 33.18], [-6.31, 5.65, 32.97], [-2.51, 5.65, 32.64], [1.21, 9.37, 31.0], [-6.88, 5.69, 30.83]], "largest_force_eV_per_A": 0.012}, "notes_on_the_results": {"warnings": ["r²SCAN all but closes InN's gap, so its edges are less sure.", "The Fermi level has reached r²SCAN's own conduction band, whose carriers hold it back, so the barriers are less sure. The edges are read just behind the relaxed atoms.", "A negative barrier's size isn't reliable, since the edges were corrected after the charge had settled, and the k-mesh misses the band's extremum. It means that there is little or no barrier, and that the other is about the gap."]}, "run_times": ["structure search with the learned potential PET-MAD and D3 (188 atoms): 423 s on 16 vCPUs (AMD EPYC).", "r²SCAN+rVV10 potentials and edges of a bulk crystal in our DFT code (4 atoms): 4 s on 16 vCPUs (AMD EPYC).", "HSE06 band edges of a bulk crystal in our DFT code (4 atoms): 6 s on 16 vCPUs (AMD EPYC).", "r²SCAN+rVV10 relaxation of a slab in our DFT code, 7 runs (60 to 188 atoms): 85 to 634 s each on 16 vCPUs (AMD EPYC, Intel Xeon).", "r²SCAN+rVV10 single point of a slab in our DFT code, 3 runs (188 atoms): 244 to 490 s each on 60 vCPUs (AMD EPYC, Intel Xeon).", "r²SCAN+rVV10 single point of a slab in our DFT code, 4 runs (60 to 128 atoms): 59 to 146 s each on 16 vCPUs (AMD EPYC, Intel Xeon)."]}